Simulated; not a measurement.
{"material": "Fm-3m VH₂(111) on P6₃/m Ba₄Ta₂O₉(0001)", "family": "metals on semiconductors and insulators", "design": {"substrate": "Ba4Ta2O9", "film": "VH2", "fit": 1}, "method": "One abrupt interface between two stoichiometric slabs in vacuum, at 0 K, with the film strained to the substrate. Indices are on the axes of each space group's standard setting. Each crystal was relaxed beforehand in r²SCAN+rVV10 in VASP. The learned potential PET-MAD ranked its faces and endings, and with D3 chose the arrangement, and but for magnetic metals and some other magnets set the film's thinning and inner displacements and each slab's far face, which DFT holds as they are. r²SCAN+rVV10 in our DFT code (PAW, 480 eV, dipole correction) relaxed up to 6 Å on each side of the interface, and the same atoms of each slab alone, for up to three pairs of endings. The values are those of the pair with the highest work of separation less the cost of its two cuts, which is the potential's less what the bare slabs gain in DFT. Band edges are those of the unstrained bulk crystals in HSE06, plus any spin–orbit shift from r²SCAN in VASP, lined up by the atoms' potentials in each slab's middle, and followed to the interface along any field there.", "check_against_measurements": {"summary": "The barriers were compared with published measurements on 249 pairs, whatever face was measured and with a pair's two barriers related by its measured gap, and were 0.45 eV off for electrons and 0.53 for holes (root mean square), with the largest misses on wide gaps. Their differences between two substrates under one metal beat predicting none, though for electrons only narrowly without the gaps of over 5 eV, but those between two metals on one substrate didn't: they were 0.44 eV off against 0.38, though 70% of those measured at 0.2 eV or more had the right sign. The works were compared with those of 62 pairs, mostly from liquid drops on ceramics or glass and then raised by 28% (the median by which the solid metals' calculated surface energies exceed their liquids' measured surface tensions), and were 0.76 J/m² too high on average, most of all on nitrides, SiC and diamond, and their differences were worse than predicting none (1.04 against 0.54 J/m²). The dipole is unchecked. Where two metals' barriers were calculated to differ by 0.65 eV or more, the measured difference was typically a third of that, so a ranking of metals is the calculation's, and may not hold in real contacts. The 25 electron barriers that were calculated at 0.6 eV or less, with 1.5 eV or more for holes, were 0.5 eV too low on average. About a fifth of the library was added after this comparison: most of its magnets, ordered alloys and semimetals, every crystal of over 24 atoms, and those with Pr, Nd or a noble gas. Eleven electron barriers with those metals, seven of them Cr's, were then 0.77 eV off, or 0.43 without Cr on BN, which was 2.2 eV too low. Three more were stopped unfinished.", "properties": {"electron barrier": {"bar": "missed, with an error in a change of substrate of 0.63 eV, against a bar of 0.40 and 1.31 for predicting no change", "least_change_taken_as_resolved": "0.65 eV"}, "hole barrier": {"bar": "missed, with an error in a change of substrate of 0.80 eV, against a bar of 0.40 and 1.71 for predicting no change", "least_change_taken_as_resolved": "0.8 eV"}}, "failed": {"a barrier's change between two metals on one substrate": "an error of 0.44 eV, against a bar of 0.40 and 0.38 for predicting no change", "work of separation": "an error in a change of 1.04 J/m², against a bar of 0.45 and 0.54 for predicting no change"}}, "known_limit": "Against measurements of liquid metals on crystals with a gap, this method's works of separation did worse than predicting no change. They are those of ideal, clean faces, and can be many times the measured ones, above all on diamond, SiC and nitrides.", "warnings": ["VH₂ is taken to have no magnetic order, and so has no spin here, whether or not r²SCAN would give it a moment.", "Only those faces of Ba₄Ta₂O₉ that have small cells were tried, so it may have one of lower energy.", "Nothing tests how far the two crystals would react in time, or whether this interface could be grown. Other faces, endings or oxygen contents can give very different values."], "caution": "Some of these results are doubtful; see the notes after them.", "substrate": {"formula": "Ba4Ta2O9", "space_group": "P6_3/m", "lattice_lengths_A": [6.069, 6.069, 16.417], "face": "(0001)", "cells_in_the_ending": 2, "outer_planes_before_relaxing": "Ba, O₆ at 1.8 Å, Ba₂ at 2.2 Å, Ta₂ at 2.6 Å", "on_the_relaxed_bare_face": "each element's outermost atom lies at a depth of 0.0 Å for Ba, 1.3 Å for O and 2.3 Å for Ta", "hse06_gap_eV": 5.6, "r2scan_rvv10_gap_without_spin_orbit_coupling_eV": 4.56, "spin_orbit_coupling_included": true, "bare_ionisation_energy_eV": 4.29, "bare_electron_affinity_eV": -1.31}, "film": {"formula": "VH2", "space_group": "Fm-3m", "lattice_lengths_A": [4.182, 4.182, 4.182], "face": "(111)", "cells_in_the_ending": 1, "outer_planes_before_relaxing": "H, V at 0.6 Å, H at 1.2 Å, H at 2.4 Å", "on_the_relaxed_bare_face": "each element's outermost atom lies at a depth of 0.0 Å for H and 0.8 Å for V", "note": "The lattice lengths are the unstrained crystal's, and the bare levels the strained film's.", "bare_work_function_eV": 4.47}, "fit": "8 cells of VH₂(111) on 2 of Ba₄Ta₂O₉(0001), with [10-1] along [11-20], in 63.8 Å² and 186 atoms; the film is strained by +2.6% and +2.6% in the plane and −1.6% along its normal", "values": {"electron_barrier_eV": 4.76, "hole_barrier_eV": 0.84, "work_of_separation_J_per_m2": 0.23, "shortest_distance_across_A": 2.97, "interface_dipole_eV": 1.02}, "standard_errors": {}, "definitions": {"electron_barrier_eV": "The substrate's conduction edge less the Fermi level.", "hole_barrier_eV": "The Fermi level less the substrate's valence edge.", "work_of_separation_J_per_m2": "The energy to part the interface into two relaxed slabs, with the film still strained.", "shortest_distance_across_A": "The shortest distance between an atom of the substrate and one of the film.", "interface_dipole_eV": "How far joining raises the film's levels against the substrate's, from where a common vacuum level puts them."}, "search": ["the learned potential PET-MAD, with D3's dispersion, relaxed 32 placings, and has a work of separation of 0.35 J/m² for this one", "Ba₄Ta₂O₉(0001) is made neutral by a partly filled outer plane, and ends, before relaxing and in 2 cells of its face, in Ba, O₆ at 1.8 Å, Ba₂ at 2.2 Å, Ta₂ at 2.6 Å", "VH₂ ends, before relaxing and in one cell of its face, in H, V at 0.6 Å, H at 1.2 Å, H at 2.4 Å"], "other_endings": [], "bonding": "shortest distance across 2.97 Å (H–Ba, the film's atom first); contacts within 1.17 times their covalent radii and 0.7 Å of both atoms' shortest: V–Ba 1.6 per nm² at 3.38 Å", "structure": {"cell_A": [[6.069, 0.0, 0.0], [0.0, 10.513, 0.0], [0.0, 0.0, 50.4]], "symbols": "Ba O O O O O O Ba Ba Ta Ta Ba O O O Ba O O O Ta Ta Ba Ba O O O O O O Ba Ba O O O O O O Ba Ba Ta Ta Ba O O O Ba O O O Ta Ta Ba Ba O O O O O O Ba Ba O O O O O O Ba Ba Ta Ta Ba O O O Ba O O O Ta Ta Ba Ba O O O O O O Ba H V H H V H H V H H V H H V H H V H H V H H V H H V H H V H H V H H V H H V H H V H H V H H V H H V H H V H H V H H V H H V H H V H H V H H V H H V H H V H H V H H V H H V H H V H H V H H V H", "substrate_atoms": 90, "positions_from_the_learned_potential_A": [[0.04, 10.47, 7.7], [4.8, 9.13, 9.17], [2.01, 10.03, 9.01], [2.61, 7.18, 9.21], [1.55, 4.03, 9.23], [4.76, 4.54, 9.26], [5.71, 1.76, 9.18], [3.03, 1.91, 9.65], [0.04, 6.81, 9.53], [3.09, 8.76, 10.02], [6.05, 3.47, 10.04], [6.07, 0.0, 11.61], [1.6, 8.31, 11.48], [3.35, 10.29, 11.51], [4.21, 7.77, 11.51], [3.04, 5.26, 11.35], [4.61, 2.93, 11.56], [0.26, 5.0, 11.52], [1.18, 2.47, 11.54], [3.03, 8.76, 13.01], [-0.0, 3.5, 13.01], [3.03, 1.75, 13.45], [-0.0, 7.01, 13.45], [2.62, 7.12, 13.85], [4.66, 9.22, 13.85], [1.82, 9.94, 13.85], [5.65, 1.86, 13.85], [1.63, 3.97, 13.85], [4.85, 4.69, 13.85], [0.0, 0.0, 15.63], [3.03, 5.26, 15.63], [3.45, 3.39, 17.4], [1.4, 1.29, 17.4], [4.25, 0.57, 17.4], [0.42, 8.65, 17.4], [4.44, 6.55, 17.4], [1.21, 5.83, 17.4], [3.03, 8.76, 17.8], [-0.0, 3.5, 17.8], [3.03, 1.75, 18.24], [-0.0, 7.01, 18.24], [0.0, 0.0, 19.73], [4.49, 2.26, 19.73], [2.74, 0.23, 19.73], [1.87, 2.76, 19.73], [3.03, 5.26, 19.73], [1.46, 7.52, 19.73], [5.78, 5.49, 19.73], [4.9, 8.02, 19.73], [3.03, 1.75, 21.22], [-0.0, 7.01, 21.22], [3.03, 8.76, 21.66], [-0.0, 3.5, 21.66], [1.4, 1.29, 22.06], [4.25, 0.57, 22.06], [3.45, 3.39, 22.06], [4.44, 6.55, 22.06], [1.21, 5.83, 22.06], [0.42, 8.65, 22.06], [0.0, 0.0, 23.83], [3.03, 5.26, 23.83], [4.66, 9.22, 25.61], [1.82, 9.94, 25.61], [2.62, 7.12, 25.61], [1.63, 3.97, 25.61], [4.85, 4.69, 25.61], [5.65, 1.86, 25.61], [3.03, 1.75, 26.0], [-0.0, 7.01, 26.0], [3.03, 8.76, 26.46], [6.07, 3.5, 26.48], [6.06, 0.02, 28.12], [1.56, 8.2, 27.89], [3.29, 10.27, 27.93], [4.2, 7.73, 27.92], [3.03, 5.25, 27.88], [4.63, 3.05, 27.97], [0.32, 5.04, 27.93], [1.18, 2.51, 27.95], [3.0, 8.74, 29.43], [0.04, 3.51, 29.46], [3.05, 1.55, 30.01], [6.06, 7.19, 29.83], [2.64, 7.04, 30.26], [4.57, 9.28, 30.23], [1.71, 9.83, 30.18], [5.61, 1.93, 30.25], [1.74, 3.87, 30.28], [5.02, 4.8, 30.38], [3.08, 5.21, 31.78], [5.07, 4.61, 42.7], [5.07, 2.86, 41.97], [0.51, 3.73, 41.5], [5.06, 2.85, 40.23], [0.5, 3.72, 39.67], [5.06, 4.6, 39.12], [0.5, 3.71, 37.86], [5.06, 4.59, 37.32], [5.06, 2.84, 36.74], [5.06, 4.58, 35.49], [5.06, 2.83, 35.0], [0.52, 3.72, 34.25], [3.55, 7.24, 42.7], [3.55, 5.49, 41.97], [5.06, 6.36, 41.5], [3.54, 5.47, 40.23], [5.06, 6.35, 39.67], [3.54, 7.23, 39.12], [5.06, 6.35, 37.86], [3.54, 7.24, 37.32], [3.54, 5.47, 36.79], [3.54, 7.21, 35.49], [3.55, 5.46, 35.06], [5.04, 6.31, 34.27], [2.03, 4.61, 42.7], [2.03, 2.86, 41.97], [3.55, 3.73, 41.5], [2.02, 2.85, 40.23], [3.54, 3.72, 39.67], [2.02, 4.6, 39.12], [3.54, 3.71, 37.86], [2.02, 4.59, 37.33], [2.02, 2.84, 36.75], [2.02, 4.58, 35.49], [2.02, 2.82, 35.01], [3.54, 3.72, 34.28], [0.51, 7.24, 42.7], [0.51, 5.49, 41.97], [2.03, 6.36, 41.5], [0.51, 5.47, 40.23], [2.02, 6.35, 39.67], [0.5, 7.23, 39.12], [2.02, 6.35, 37.86], [0.5, 7.23, 37.31], [0.5, 5.47, 36.76], [0.5, 7.21, 35.48], [0.5, 5.45, 35.01], [2.04, 6.32, 34.29], [5.07, 9.86, 42.7], [5.07, 8.11, 41.97], [0.51, 8.99, 41.5], [5.06, 8.1, 40.23], [0.5, 8.98, 39.67], [5.06, 9.86, 39.12], [0.5, 8.98, 37.86], [5.06, 9.85, 37.3], [5.06, 8.1, 36.74], [5.06, 9.84, 35.46], [5.05, 8.08, 35.0], [0.51, 8.95, 34.26], [3.55, 1.98, 42.7], [3.55, 0.23, 41.97], [5.06, 1.1, 41.5], [3.54, 0.22, 40.23], [5.06, 1.09, 39.67], [3.54, 1.97, 39.12], [5.06, 1.09, 37.86], [3.54, 1.96, 37.31], [3.54, 0.21, 36.73], [3.54, 1.95, 35.47], [3.54, 0.2, 34.99], [5.06, 1.08, 34.27], [2.03, 9.86, 42.7], [2.03, 8.11, 41.97], [3.55, 8.99, 41.5], [2.02, 8.1, 40.23], [3.54, 8.98, 39.67], [2.02, 9.86, 39.12], [3.54, 8.98, 37.86], [2.02, 9.86, 37.3], [2.02, 8.1, 36.74], [2.03, 9.84, 35.46], [2.02, 8.08, 35.0], [3.54, 8.95, 34.27], [0.51, 1.98, 42.7], [0.51, 0.23, 41.97], [2.03, 1.1, 41.5], [0.51, 0.22, 40.23], [2.02, 1.09, 39.67], [0.5, 1.97, 39.12], [2.02, 1.09, 37.86], [0.5, 1.96, 37.3], [0.5, 0.21, 36.73], [0.51, 1.95, 35.47], [0.51, 0.2, 34.99], [2.03, 1.08, 34.22]], "relaxed_positions_A": [[0.04, 10.47, 7.7], [4.8, 9.13, 9.17], [2.01, 10.03, 9.01], [2.61, 7.18, 9.21], [1.55, 4.03, 9.23], [4.76, 4.54, 9.26], [5.71, 1.76, 9.18], [3.03, 1.91, 9.65], [0.04, 6.81, 9.53], [3.09, 8.76, 10.02], [6.05, 3.47, 10.04], [6.07, 0.0, 11.61], [1.6, 8.31, 11.48], [3.35, 10.29, 11.51], [4.21, 7.77, 11.51], [3.04, 5.26, 11.35], [4.61, 2.93, 11.56], [0.26, 5.0, 11.52], [1.18, 2.47, 11.54], [3.03, 8.76, 13.01], [0.0, 3.5, 13.01], [3.03, 1.75, 13.45], [0.0, 7.01, 13.45], [2.62, 7.12, 13.85], [4.66, 9.22, 13.85], [1.82, 9.94, 13.85], [5.65, 1.86, 13.85], [1.63, 3.97, 13.85], [4.85, 4.69, 13.85], [0.0, 0.0, 15.63], [3.03, 5.26, 15.63], [3.45, 3.39, 17.4], [1.4, 1.29, 17.4], [4.25, 0.57, 17.4], [0.42, 8.65, 17.4], [4.44, 6.55, 17.4], [1.21, 5.83, 17.4], [3.03, 8.76, 17.8], [0.0, 3.5, 17.8], [3.03, 1.75, 18.24], [0.0, 7.01, 18.24], [0.0, 0.0, 19.73], [4.49, 2.26, 19.73], [2.74, 0.23, 19.73], [1.87, 2.76, 19.73], [3.03, 5.26, 19.73], [1.46, 7.52, 19.73], [5.78, 5.49, 19.73], [4.9, 8.02, 19.73], [3.03, 1.75, 21.22], [0.0, 7.01, 21.22], [3.03, 8.76, 21.66], [0.0, 3.5, 21.66], [1.4, 1.29, 22.06], [4.25, 0.57, 22.06], [3.45, 3.39, 22.06], [4.44, 6.55, 22.06], [1.21, 5.83, 22.06], [0.42, 8.65, 22.06], [0.0, 0.0, 23.83], [3.03, 5.26, 23.83], [4.66, 9.22, 25.61], [1.82, 9.94, 25.61], [2.62, 7.12, 25.61], [1.63, 3.97, 25.61], [4.85, 4.69, 25.61], [5.65, 1.86, 25.61], [3.03, 1.75, 26.0], [0.0, 7.01, 26.0], [3.03, 8.76, 26.44], [6.07, 3.5, 26.46], [6.07, 0.01, 28.08], [1.57, 8.21, 27.9], [3.3, 10.26, 27.93], [4.2, 7.74, 27.92], [3.03, 5.26, 27.84], [4.64, 3.05, 27.98], [0.32, 5.03, 27.93], [1.17, 2.5, 27.94], [3.01, 8.74, 29.42], [0.05, 3.5, 29.44], [3.07, 1.55, 29.93], [6.06, 7.19, 29.82], [2.65, 7.03, 30.25], [4.57, 9.3, 30.25], [1.71, 9.82, 30.18], [5.64, 1.93, 30.28], [1.77, 3.87, 30.25], [5.06, 4.8, 30.4], [3.08, 5.19, 31.74], [5.07, 4.61, 42.7], [5.07, 2.85, 41.97], [0.51, 3.73, 41.5], [5.06, 2.84, 40.23], [0.51, 3.72, 39.67], [5.06, 4.6, 39.12], [0.5, 3.71, 37.86], [5.06, 4.59, 37.31], [5.06, 2.84, 36.75], [5.06, 4.57, 35.5], [5.06, 2.83, 35.02], [0.51, 3.71, 34.23], [3.55, 7.23, 42.7], [3.55, 5.48, 41.97], [5.06, 6.36, 41.5], [3.54, 5.47, 40.23], [5.06, 6.35, 39.67], [3.54, 7.22, 39.12], [5.06, 6.34, 37.86], [3.54, 7.22, 37.31], [3.54, 5.47, 36.8], [3.54, 7.22, 35.5], [3.54, 5.46, 35.08], [5.04, 6.32, 34.24], [2.03, 4.61, 42.7], [2.03, 2.85, 41.97], [3.55, 3.73, 41.5], [2.02, 2.84, 40.23], [3.54, 3.72, 39.67], [2.02, 4.6, 39.12], [3.54, 3.71, 37.86], [2.02, 4.59, 37.31], [2.02, 2.84, 36.77], [2.02, 4.58, 35.51], [2.02, 2.83, 35.03], [3.54, 3.71, 34.28], [0.51, 7.23, 42.7], [0.51, 5.48, 41.97], [2.03, 6.36, 41.5], [0.51, 5.47, 40.23], [2.02, 6.35, 39.67], [0.51, 7.22, 39.12], [2.02, 6.34, 37.86], [0.5, 7.22, 37.3], [0.51, 5.47, 36.76], [0.5, 7.21, 35.49], [0.5, 5.45, 35.03], [2.02, 6.33, 34.27], [5.07, 9.86, 42.7], [5.07, 8.11, 41.97], [0.51, 8.99, 41.5], [5.06, 8.1, 40.23], [0.51, 8.97, 39.67], [5.06, 9.85, 39.12], [0.5, 8.97, 37.86], [5.06, 9.85, 37.29], [5.06, 8.09, 36.75], [5.05, 9.84, 35.48], [5.05, 8.08, 35.01], [0.5, 8.96, 34.24], [3.55, 1.98, 42.7], [3.55, 0.23, 41.97], [5.06, 1.1, 41.5], [3.54, 0.22, 40.23], [5.06, 1.09, 39.67], [3.54, 1.97, 39.12], [5.06, 1.08, 37.86], [3.54, 1.96, 37.3], [3.54, 0.21, 36.75], [3.54, 1.96, 35.49], [3.54, 0.21, 35.01], [5.05, 1.08, 34.24], [2.03, 9.86, 42.7], [2.03, 8.11, 41.97], [3.55, 8.99, 41.5], [2.02, 8.1, 40.23], [3.54, 8.97, 39.67], [2.02, 9.85, 39.12], [3.54, 8.98, 37.86], [2.02, 9.85, 37.29], [2.02, 8.09, 36.75], [2.02, 9.84, 35.48], [2.02, 8.09, 35.02], [3.54, 8.96, 34.24], [0.51, 1.98, 42.7], [0.51, 0.23, 41.97], [2.03, 1.1, 41.5], [0.51, 0.22, 40.23], [2.02, 1.09, 39.67], [0.51, 1.97, 39.12], [2.02, 1.08, 37.86], [0.51, 1.96, 37.3], [0.51, 0.21, 36.75], [0.5, 1.95, 35.48], [0.5, 0.2, 35.01], [2.02, 1.09, 34.24]], "largest_force_eV_per_A": 0.029}, "notes_on_the_results": {"warnings": ["Ba₄Ta₂O₉'s bare levels, and so the dipole, are those of its partly filled plane, and may be far from a real surface's. So may the line-up, where the crystals hardly bond."]}, "run_times": ["structure search with the learned potential PET-MAD and D3 (186 atoms): 280 s on 16 vCPUs (Intel Xeon).", "r²SCAN+rVV10 potentials and edges of a bulk crystal in our DFT code (30 atoms): 9 s on 16 vCPUs (AMD EPYC).", "HSE06 band edges of a bulk crystal in our DFT code (30 atoms): 21 s on 60 vCPUs (AMD EPYC).", "r²SCAN+rVV10 relaxation of a slab in our DFT code, 3 runs (90 to 186 atoms): 90 to 560 s each on 16 vCPUs (Intel Xeon).", "r²SCAN+rVV10 single point of a slab in our DFT code (186 atoms): 218 s on 60 vCPUs (AMD EPYC).", "r²SCAN+rVV10 single point of a slab in our DFT code, 2 runs (90 to 96 atoms): 65 to 179 s each on 16 vCPUs (Intel Xeon)."]}